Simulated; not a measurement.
{"formula": "LiCmO2", "space_group": "P2_1/c", "property": "effective masses", "method": {"name": "r²SCAN without spin–orbit coupling or phonons, as the bare bands' conductivity masses, averaged over each edge's carriers at 300 K", "program": "The DFT code and BoltzTraP2 26.3.1"}, "notes": ["A carrier's mass is the harmonic mean over directions.", "The distance to the next band is the least at one k-point, among the states within 0.1 eV of the edge.", "The moments are held in their order, which a real crystal may have lost at 300 K. Another order, even of nearly the same energy, can halve or double a heavy mass.", "In reality an actinide's 5f bands are much changed by spin–orbit coupling and by correlation, which are left out, so the figures for any edge that is made of them are only a rough guide.", "The remaining notes are on the crystal's structure and ground state.", "Nearly all the compounds of Cm from which the hull is built are copies of like elements' compounds, so a missing competing phase is likelier than usual.", "The gap in r²SCAN is typically 20 to 30% too narrow, by our tests.", "With spin–orbit coupling a gap in r²SCAN is usually too narrow, so it needn't be nearer the real one than the gap without.", "r²SCAN can choose the wrong magnetic order, or give one to a crystal that really has none."], "caution": "Some of these results are doubtful; see the notes after them.", "values": {"electron_mass_mₑ": 0.96, "electron_masses_by_direction_mₑ": {"along b": 0.84, "at 4° from the normal to the ab plane": 0.96, "at 4° from a": 1.1}, "electron_density_of_states_mass_mₑ": 0.88, "effective_density_of_conduction_states_at_300_K_per_cm3": 2.1e+19, "conduction_bottom_at": "Γ", "distance_to_the_next_conduction_band_of_its_spin_eV": 0.47, "hole_mass_mₑ": 7.7, "hole_masses_by_direction_mₑ": {"along b": 6.1, "at 13° from c": 6.1, "at 13° from the normal to the bc plane": 16}, "hole_density_of_states_mass_mₑ": 7.3, "effective_density_of_valence_states_at_300_K_per_cm3": 4.9e+20, "valence_top_at": "Γ", "distance_to_the_next_valence_band_of_its_spin_eV": 0.0}, "structure": {"cell": {"a": 5.73, "b": 6.04, "c": 5.718, "beta": 102.6}, "sites": [["Li", "4e", 0.1638, 0.1399, 0.1802], ["Cm", "4e", 0.2991, 0.5722, 0.1969], ["O", "4e", 0.0725, 0.6332, 0.7958], ["O", "4e", 0.4115, 0.2388, 0.9827]], "relaxed_in": "r²SCAN", "starting_structure": "a guess, made by putting other elements into another crystal's structure, with its cell estimated from like compounds, by learned potentials and a fit to DFT's volumes"}, "ground_state": {"method": "r²SCAN", "program": "dft", "energy_above_hull_meV_per_atom": 0, "magnetic_order": "antiferromagnetic"}, "notes_on_the_results": {"on_the_method": {"known_error": "We have no test on magnets or on bands as narrow as its holes', whose masses depend strongly on the functional, and whose real carriers often hop as small polarons."}}, "run_times": {"this_property": ["r²SCAN single point with band energies, 6 runs (16 atoms, 192 k-points, spin-polarised): from 67 s (bands at 1 k-point) to 3.2 min (bands at 320 k-points) on 16 vCPUs, summing to 12 min.", "BoltzTraP2, band interpolation and Boltzmann transport (16 atoms, 14 bands, 475 irreducible k-points): 12 s on 4 vCPUs (AMD EPYC).", "Together these used 3.3 vCPU-hours."]}}